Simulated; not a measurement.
{"series": "Clean interfaces of conductors with β-Si3N4(0001)", "what_changes": "the wire, with the strain and turn that fit the partner to it", "about": "These values are gathered from the members' own records, and the series may have further members that aren't given here. A pair of members is compared in the methods that have both. The methods disagree on it if two put it in opposite orders, each by more than any stated margin, and it's otherwise too close to tell if one is within that margin. Signs are counted likewise. A percentage is null where the mean size is within the margin. Agreement between methods doesn't show that they're right.", "quantities": [{"quantity": "the work of adhesion, in J/m²", "methods_and_checks": ["The other methods are single points on those structures, scaled to their own volumes of the wire. This sort missed its lab check, of works of adhesion. Differences between pairs were off by 1.35 J/m², or 143% of their measured size. Ours was the weakest of the one to three interfaces that we calculated for a pair. Those are at 0 K, and their bare faces can be far more reactive than real ones, while most measurements were made hot."], "members": [{"member": "coincidence interface of Cu(111) with β-Si3N4(0001)", "r²SCAN": 2.17, "r²SCAN+rVV10": 2.64, "PBEsol": 2.28, "RPBE": 1.39}, {"member": "coincidence interface of tetragonal MoSi2(110) with β-Si3N4(0001)", "note": "The searches didn't all end on one form, so a lower one may have been missed. For the cell that is parted in the wire the DFT code warned of lost_moment (in PBEsol and RPBE). ", "r²SCAN": 2.25, "r²SCAN+rVV10": 2.69, "PBEsol": 2.46, "RPBE": 1.76}, {"member": "coincidence interface of Ir(111) with β-Si3N4(0001)", "r²SCAN": 2.36, "r²SCAN+rVV10": 2.9, "PBEsol": 2.52, "RPBE": 1.69}, {"member": "coincidence interface of Rh(111) with β-Si3N4(0001)", "r²SCAN": 2.5, "r²SCAN+rVV10": 3.03, "PBEsol": 2.66, "RPBE": 1.79}, {"member": "coincidence interface of Ru(0001) with β-Si3N4(0001)", "note": "For the cell that is parted in the wire the DFT code warned of lost_moment (in PBEsol and RPBE) and unconfirmed_state (in RPBE).", "r²SCAN": 2.63, "r²SCAN+rVV10": 3.16, "PBEsol": 2.83, "RPBE": 1.97}, {"member": "coincidence interface of hcp Co(0001) with β-Si3N4(0001)"}, {"member": "coincidence interface of Si-terminated CoSi2(111) with β-Si3N4(0001)", "r²SCAN": 3.08, "r²SCAN+rVV10": 3.51, "PBEsol": 3.15, "RPBE": 2.4}, {"member": "coincidence interface of Mo(110) with β-Si3N4(0001)", "note": "The partner is strained by up to 3.6%, which a thick film wouldn't be. The searches didn't all end on one form, so a lower one may have been missed. ", "r²SCAN": 3.16, "r²SCAN+rVV10": 3.68, "PBEsol": 3.4, "RPBE": 2.53}]}]}